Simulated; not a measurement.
{"title": "Ordered monolayers of R–SO₃H (R = dodecyl) on bare rutile GeO₂(110)", "method": "Plane-wave PAW DFT in VASP 6.6.1, at 0 K with no vibrations. rev-vdW-DF2 relaxed the structures, and r²SCAN+rVV10, optB88-vdW and BEEF-vdW are single points on those. The three vdW-DFs use VASP's recommended PAW datasets at 500 eV, and r²SCAN+rVV10 harder ones at 600 eV. The single points have real-space projectors, a dipole correction and on a metal a finer mesh of k-points than the relaxations. Smearing is Gaussian, of 0.15 eV on a metal and otherwise 0.03, and energies are extrapolated to none. At each density, rigid molecules with extended chains were packed from random starts, the learned potential PET-MAD-S with D3 relaxed and varied the best of those, and DFT relaxed the lowest few. The free molecule is the lowest of up to four conformers, with its chain extended. A second search on the potential began from the lowest arrangements of the heads and their protons that it had found with ethyl tails. Where a layer seemed to lie too high it had a further start, which was built from a like layer with another tail or on a like face, or came from a longer search on the potential.", "known_errors": "This kind of calculation missed our marks against measured monolayers, each of which was compared at its measured density, or else at the one with the lowest energy per molecule. For 33 layers the change of work function was off by 0.5 to 0.6 eV (69 to 87%, by the functional), mostly too negative, which is about as poor as guessing one value. Only 8 of those were measured from a clean face, and there rev-vdW-DF2 was off by 0.4 eV (56%). The tilts of 22 were off by 23° (109%), mostly too large. The thicknesses of 13 were off by 18%, and the densities of 18 by 19%, both mostly too small. The energies are unchecked. A second, harder search of 55 random layers found a packing over 0.1 eV lower for 3 of them, by up to 0.3 eV (16%). It moved their changes of work function, which depend strongly on the packing, by about 0.14 eV (12%) on average, and by up to 1.6 eV. Finer k-points moved 16 layers' energies by at most 0.02 eV (0.3% on average). The layer is a perfect crystal with at most three molecules in its cell, on a flat face. So small a cell can space the heads unevenly, which overstates a layer's crowding. A real layer has disordered chains, domains and pinholes, and may rebuild the face, as thiolates do on Cu, Ag and Au by binding adatoms. The search started from the stated form of the head, with acidic protons free to move, so another form may be lower. No barrier to forming the layer, or to its falling apart, was calculated. The energies leave out the entropy that a gas loses on binding, and any solvent, so they don't by themselves say which density forms. ", "face": {"name": "bare rutile GeO₂(110)", "made": "The slab was cut from the bulk crystal, with 4 trilayers, of which the lowest 2 are held. Its back is bare and relaxed. It keeps the lattice constants of r²SCAN+rVV10, and was relaxed again in each layer's own cell.", "caveat": "Binding on this face changes with the number of layers. On the bare slab, split water is bound about 0.1 eV (7%) more weakly than with five or six."}, "molecule": {"formula": "C₁₂H₂₆O₃S", "smiles": "OS(=O)(=O)CCCCCCCCCCCC", "R": "dodecyl"}, "equation": "R–SO₃H → RSO₃* + H*", "notation": "* marks what is on the face, and a negative energy is downhill from the clean face and the gas. The H* is on one of the face's anions. A tilt is from the face's normal, and the thickness runs from the clean face's highest atom to each molecule's highest, both other than H, and is averaged over the cell's molecules. The change of work function is that of the vacuum level over the face, against that under the slab. It leaves out band bending.", "layers": [{"molecules_per_nm²": 4.2, "area_per_molecule_Å²": 23.8, "molecules_in_the_cell": 3, "k_points": "2×3", "energy_of_the_equation_per_molecule_eV": {"rev-vdW-DF2": -2.75, "r²SCAN+rVV10": -3.06, "optB88-vdW": -3.27, "BEEF-vdW": -2.17}, "energy_per_area_in_rev-vdW-DF2_eV_per_nm²": -11.5, "change_of_work_function_eV": {"rev-vdW-DF2": -2.27, "r²SCAN+rVV10": -2.32, "optB88-vdW": -2.27, "BEEF-vdW": -2.21}, "tilt_of_each_tail_degrees": [38, 40, 40], "thickness_Å": 14.2, "gauche_bonds_within_the_cell's_tails": 0, "each_molecule's_bonds_to_the_face_Å": ["O–Ge 1.99, O–Ge 2.02", "none", "O–Ge 2.04, O–Ge 2.07"], "packings_relaxed_with_the_potential": 477, "DFT's_other_packings_above_it_eV_per_molecule": [0.09, 0.11, 0.12], "notes_on_the_results": {"doubts": ["Not every molecule has a bond to the face, going by distances.", "Protons moved as it relaxed. In each cell the molecules have given 2 to the face, where by the equation they give 3. The values are of the relaxed structure."]}}, {"molecules_per_nm²": 3.74, "area_per_molecule_Å²": 26.8, "molecules_in_the_cell": 2, "k_points": "2×3", "energy_of_the_equation_per_molecule_eV": {"rev-vdW-DF2": -2.88, "r²SCAN+rVV10": -3.28, "optB88-vdW": -3.44, "BEEF-vdW": -2.17}, "energy_per_area_in_rev-vdW-DF2_eV_per_nm²": -10.8, "change_of_work_function_eV": {"rev-vdW-DF2": -1.98, "r²SCAN+rVV10": -2.01, "optB88-vdW": -1.97, "BEEF-vdW": -1.9}, "tilt_of_each_tail_degrees": [49, 49], "thickness_Å": 11.9, "gauche_bonds_within_the_cell's_tails": 0, "each_molecule's_bonds_to_the_face_Å": ["O–Ge 1.91", "O–Ge 2.04, O–Ge 2.15"], "packings_relaxed_with_the_potential": 479, "DFT's_other_packings_above_it_eV_per_molecule": [0.05, 0.06]}, {"molecules_per_nm²": 2.8, "area_per_molecule_Å²": 35.7, "molecules_in_the_cell": 1, "k_points": "3×3", "energy_of_the_equation_per_molecule_eV": {"rev-vdW-DF2": -3.18, "r²SCAN+rVV10": -3.6, "optB88-vdW": -3.69, "BEEF-vdW": -2.62}, "energy_per_area_in_rev-vdW-DF2_eV_per_nm²": -8.9, "change_of_work_function_eV": {"rev-vdW-DF2": -2.14, "r²SCAN+rVV10": -2.19, "optB88-vdW": -2.13, "BEEF-vdW": -2.08}, "tilt_of_each_tail_degrees": [58], "thickness_Å": 9.9, "gauche_bonds_within_the_cell's_tails": 0, "each_molecule's_bonds_to_the_face_Å": ["O–Ge 2.02, O–Ge 2.04"], "packings_relaxed_with_the_potential": 239, "DFT's_other_packings_above_it_eV_per_molecule": [0.02, 0.07]}], "between_the_densities": {"molecules_per_nm²_with_the_lowest_energy_per_molecule": {"rev-vdW-DF2": 2.8, "r²SCAN+rVV10": 2.8, "optB88-vdW": 2.8, "BEEF-vdW": 2.8}, "one_density_is_within_0.05_eV_of_the_lowest_in_every_method": true, "energy_of_each_added_molecule_eV": {"from 2.80 to 3.74 per nm²": {"rev-vdW-DF2": -2.0, "r²SCAN+rVV10": -2.3, "optB88-vdW": -2.7, "BEEF-vdW": -0.8}, "from 3.74 to 4.20 per nm²": {"rev-vdW-DF2": -1.7, "r²SCAN+rVV10": -1.3, "optB88-vdW": -1.9, "BEEF-vdW": -2.2}}, "note": "An added molecule's energy is a small difference between two layers, which magnifies their errors several times."}, "structure_of_one_layer": {"molecules_per_nm²": 3.74, "cell_Å": [[-8.294, 1.68, 0.0], [1.318, -6.722, 0.0], [0.0, 0.0, 48.0]], "atoms_Å": ["O -4.15 0.84 1.00 held", "Ge -2.33 -1.68 2.46 held", "Ge -1.67 -5.04 2.07 held", "O -1.84 0.10 2.16 held", "O -2.81 -3.46 2.16 held", "O -4.15 0.84 3.44 held", "O -2.33 -1.68 4.26 held", "Ge -4.15 0.84 5.28 held", "Ge -3.49 -2.52 5.51 held", "O -2.38 -4.05 5.39 held", "O -0.95 -6.03 5.39 held", "O -2.33 -1.68 6.68 held", "O -4.14 0.83 7.30", "Ge -2.32 -1.69 8.62", "Ge -1.66 -5.04 8.53", "O -1.87 0.13 8.58", "O -2.78 -3.51 8.55", "O -4.15 0.85 9.76", "O -2.28 -1.74 10.48", "Ge -4.12 0.79 11.64", "Ge -3.41 -2.51 11.80", "O -2.38 -4.13 11.82", "O -0.95 -6.04 11.74", "O -2.31 -1.69 12.96", "O -0.51 -4.20 1.00 held", "Ge -0.00 -0.00 2.46 held", "Ge 0.66 -3.36 2.07 held", "O -6.49 -3.26 2.16 held", "O -0.49 -1.78 2.16 held", "O -0.51 -4.20 3.44 held", "O -0.00 -0.00 4.26 held", "Ge -0.51 -4.20 5.28 held", "Ge -1.16 -0.84 5.51 held", "O -0.06 -2.37 5.39 held", "O -6.92 -2.67 5.39 held", "O -0.00 -0.00 6.68 held", "O -0.50 -4.21 7.31", "Ge -0.00 -0.01 8.64", "Ge 0.65 -3.37 8.53", "O -6.52 -3.23 8.61", "O -0.45 -1.82 8.55", "O -0.52 -4.19 9.80", "O -0.00 -0.04 10.55", "Ge -0.50 -4.22 11.78", "Ge -1.18 -0.89 11.80", "O 0.00 -2.40 11.79", "O -6.90 -2.69 11.71", "O -0.01 0.05 12.99", "O -6.47 -0.84 1.00 held", "Ge -4.65 -3.36 2.46 held", "Ge -5.31 0.00 2.07 held", "O -4.17 -1.58 2.16 held", "O -5.14 -5.14 2.16 held", "O -6.47 -0.84 3.44 held", "O -4.65 -3.36 4.26 held", "Ge -6.47 -0.84 5.28 held", "Ge -5.82 -4.20 5.51 held", "O -6.03 0.99 5.39 held", "O -4.60 -0.99 5.39 held", "O -4.65 -3.36 6.68 held", "O -6.47 -0.86 7.30", "Ge -4.65 -3.37 8.63", "Ge -5.31 -0.01 8.50", "O -4.20 -1.55 8.58", "O -5.11 -5.18 8.58", "O -6.48 -0.83 9.76", "O -4.61 -3.39 10.54", "Ge -6.45 -0.88 11.65", "Ge -5.80 -4.21 11.72", "O -6.00 0.96 11.76", "O -4.59 -1.01 11.62", "O -4.67 -3.31 13.00", "O -2.49 -3.75 14.86", "S -1.04 -3.84 14.98", "O -0.37 -2.67 15.52", "O -0.36 -4.31 13.69", "C -0.71 -5.25 16.04", "C 0.69 -5.32 16.64", "C 0.79 -6.59 17.50", "C 2.07 -6.71 18.32", "C 2.10 -8.01 19.12", "C 3.31 -8.16 20.04", "C 3.30 -9.48 20.81", "C 4.48 -9.65 21.77", "C 4.46 -10.99 22.51", "C 5.62 -11.16 23.50", "C 5.59 -12.52 24.21", "C 6.75 -12.71 25.19", "H -1.46 -5.16 16.84", "H -0.94 -6.13 15.42", "H 0.87 -4.42 17.26", "H 1.45 -5.34 15.84", "H 0.70 -7.47 16.84", "H -0.07 -6.62 18.19", "H 2.95 -6.65 17.65", "H 2.16 -5.85 19.01", "H 2.06 -8.87 18.42", "H 1.18 -8.08 19.73", "H 3.33 -7.32 20.76", "H 4.25 -8.09 19.45", "H 3.29 -10.32 20.09", "H 2.36 -9.56 21.38", "H 5.43 -9.56 21.21", "H 4.48 -8.82 22.51", "H 4.49 -11.81 21.77", "H 3.50 -11.09 23.05", "H 6.58 -11.05 22.96", "H 5.58 -10.35 24.25", "H 4.63 -12.63 24.74", "H 5.62 -13.32 23.45", "H 6.72 -11.95 25.98", "H 6.72 -13.70 25.67", "H 7.72 -12.62 24.67", "O -6.40 1.33 14.70", "S -5.54 0.16 14.44", "O -4.25 0.49 13.77", "O -6.28 -0.92 13.69", "C -5.20 -0.48 16.07", "C -4.24 -1.64 16.22", "C -3.96 -1.86 17.71", "C -2.96 -2.98 17.98", "C -2.73 -3.26 19.47", "C -1.70 -4.38 19.69", "C -1.48 -4.74 21.16", "C -0.47 -5.87 21.36", "C -0.29 -6.27 22.82", "C 0.72 -7.40 23.02", "C 0.88 -7.82 24.48", "C 1.90 -8.94 24.68", "H -4.84 0.43 16.59", "H -6.22 -0.70 16.44", "H -3.30 -1.45 15.67", "H -4.67 -2.55 15.77", "H -4.92 -2.09 18.23", "H -3.59 -0.92 18.16", "H -3.31 -3.90 17.48", "H -2.00 -2.72 17.50", "H -3.69 -3.54 19.95", "H -2.38 -2.34 19.98", "H -0.74 -4.08 19.24", "H -2.04 -5.29 19.15", "H -2.45 -5.03 21.61", "H -1.15 -3.84 21.72", "H -0.80 -6.75 20.77", "H 0.51 -5.56 20.93", "H -1.27 -6.58 23.24", "H 0.03 -5.39 23.41", "H 0.41 -8.28 22.42", "H 1.70 -7.09 22.61", "H 1.17 -6.93 25.08", "H -0.11 -8.14 24.87", "H 2.90 -8.62 24.34", "H 1.97 -9.24 25.73", "H 1.62 -9.83 24.09", "H -4.27 -3.82 13.75", "H 0.46 -0.36 13.78"]}, "run_times": ["rev-vdW-DF2 relaxation of a molecule in VASP, with the learned potential PET-MAD-S choosing the steps, 3 runs (42 atoms): 428 to 532 s each on 32 vCPUs (AMD EPYC, Intel Xeon).", "single points of a molecule in VASP, in rev-vdW-DF2, optB88-vdW, BEEF-vdW (42 atoms): 502 s on 32 vCPUs (AMD EPYC).", "single points of a molecule in VASP, in r²SCAN+rVV10 (42 atoms): 347 s on 32 vCPUs (AMD EPYC).", "search over packings with the learned potential PET-MAD-S and D3, 12 runs (96 to 222 atoms): 894 to 2,871 s each on 32 vCPUs (AMD EPYC, Intel Xeon).", "rev-vdW-DF2 relaxation in VASP, with the learned potential PET-MAD-S choosing the steps, 17 runs (72 to 222 atoms): 553 to 3,725 s each on 32 vCPUs (AMD EPYC, Intel Xeon).", "single points in VASP, in rev-vdW-DF2, optB88-vdW, BEEF-vdW, 5 runs (72 to 222 atoms): 683 to 2,329 s each on 32 vCPUs (AMD EPYC, Intel Xeon).", "single points in VASP, in r²SCAN+rVV10, 6 runs (48 to 222 atoms): 762 to 3,151 s each on 32 vCPUs (AMD EPYC, Intel Xeon).", "single points in VASP, in rev-vdW-DF2, with spin, 3 runs (90 to 222 atoms): 517 to 2,652 s each on 32 vCPUs (AMD EPYC, Intel Xeon).", "search over packings with the learned potential PET-MAD-S and D3, 6 runs (60 to 90 atoms): 304 to 441 s each on 16 vCPUs (AMD EPYC, Intel Xeon).", "rev-vdW-DF2 relaxation in VASP, with the learned potential PET-MAD-S choosing the steps, 3 runs (48 atoms): 701 to 1,303 s each on 16 vCPUs (AMD EPYC).", "single points in VASP, in rev-vdW-DF2, optB88-vdW, BEEF-vdW (48 atoms): 1,106 s on 16 vCPUs (AMD EPYC)."]}